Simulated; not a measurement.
{"formula": "Ac3RuO6(BO3)", "space_group": "P6_3", "property": "Bader charges", "method": {"name": "r²SCAN, with Bader's analysis of the density", "program": "our DFT code", "known_error": "In our tests on over 100 crystals, our DFT code's and VASP's mean charges of an element differed by 0.01 e in the median, and by about 0.3 e at most, in perchlorates, where our DFT code's match a calculation with all the electrons."}, "notes": ["Sites are numbered by element in the order of the structure's list, and are given only where an element's atoms differ by 0.05 e or more.", "A range is over the atoms of one site, which the magnetic order or its distortion makes unlike.", "A Bader charge is not an oxidation state: in a salt it's usually smaller, and in an alloy it also counts how the atoms share the space.", "Our own script averages the atoms' charges, and gives any maximum of the density on a bond between two like atoms of a non-metal or metalloid to those atoms.", "The values leave out spin–orbit coupling.", "The remaining notes are on the crystal's structure and ground state.", "The magnetic orders were compared without spin–orbit coupling, which is strong on Ru, and can change which is lowest.", "r²SCAN can choose the wrong magnetic order, or give one to a crystal that really has none."], "caution": "The crystal's structure or ground state is in some doubt; see the notes after the results.", "values": {"mean_charges_e": {"Ac": 2.35, "Ru": 2.22, "B": 2.39, "O": -1.3}, "charges_of_unlike_sites_e": {"O1": -1.58, "O2": {"from": -1.26, "to": -1.13}, "O3": {"from": -1.17, "to": -1.07}}, "mean_basin_volumes_Å3": {"Ac": 21.4, "Ru": 9.8, "B": 1.5, "O": 14.5}}, "structure": {"cell": {"a": 9.047, "c": 5.819}, "sites": [["Ac", "6c", 0.0803, 0.3602, 0], ["Ru", "2b", "1/3", "2/3", 0.4549], ["B", "2a", 0, 0, 0.3389], ["O", "6c", 0.0383, 0.1678, 0.3452], ["O", "6c", 0.1437, 0.6194, 0.2428], ["O", "6c", 0.2579, 0.4751, 0.6477]], "relaxed_in": "r²SCAN", "starting_structure": "a guess, made by putting other elements into another crystal's structure, and relaxing or resizing it with learned potentials"}, "ground_state": {"method": "r²SCAN", "program": "our DFT code", "energy_above_hull_meV_per_atom": 5, "magnetic_order": "antiferromagnetic"}, "notes_on_the_results": {"notes": ["The remaining notes are on the crystal's structure and ground state.", "In its magnetic order, a distortion strains the crystal by up to 1.0% and shifts atoms by up to 0.09 Å, which is averaged out in the structure that is given.", "Without a U, the gap in r²SCAN of a compound with moments on an open d shell can be several times too narrow."]}, "run_times": {"this_property": ["Our DFT code, r²SCAN single point with Bader charges (56 atoms, 56 k-points, spin-polarised): 11 min on 16 vCPUs (Intel Xeon)."]}}